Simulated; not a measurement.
{"title": "Na dissolved in ordered Ti₂CN", "series": ["Guests in ordered Ti₂CN, between the sites", "Guests in ordered Ti₂CN, on the Ti site", "Na in conducting nitrides, between the sites", "Na in conducting nitrides, on a metal's site"], "method": "Plane-wave PAW DFT in our DFT code, in a neutral periodic cell of the ideal crystal, of fixed size, at 0 K, with no zero-point energy or spin–orbit coupling. The learned potential PET-OMat-S 1.0 proposed starting structures, and gives none of the values. r²SCAN relaxed them with quicker settings: a 2×2×2 k-mesh, a smearing of 0.2 eV, coarser grids, larger cores for a host's late metals, and plane waves that fade out around 390 eV. r²SCAN's energies are single points at those structures, on a 6×6×6 mesh (interpolated from a coarser one) with that cutoff at 510 eV and a search for lower electronic and magnetic states, and are extrapolated from a smearing of 0.1 eV to none. PBEsol, RPBE and optB86b-vdW gave single points on the coarse mesh, with spin only where r²SCAN has moments and with those structures stretched to each one's own lattice, and take r²SCAN's correction for the mesh.", "definitions": "A solution energy is that of putting one guest atom in the crystal, and is positive where that costs energy. The guest comes from body-centred cubic Na. A removed host atom joins its own pure element (hexagonal close-packed Ti; diamond; N₂ gas), so energies for different sites aren't for one equilibrium. A relaxation volume is by how much the defect would swell the crystal at a fixed shape (which the bulk modulus also assumes), from the cell's pressure. The strain energy is roughly what that swelling would take off the solution energy, and hasn't been taken off.", "known_errors": "These solution energies haven't been checked against measurements. In tests, a final mesh 1.6 times as dense moved 9 solution energies by 0.03 eV on average (0.9% of their size, and 0.06 eV at most). Cells of twice the size moved 15 solution energies by 0.05 eV on average (1.4% of their size, and 0.19 eV at most). VASP in our DFT code's place moved 9 solution energies by 0.01 eV on average (0.3% of their size, and 0.03 eV at most).", "host": {"name": "ordered Ti₂CN", "structure": "rock salt with C and N in the γ-LiFeO₂ order, as a model of the random alloy", "space_group": "I4_1/amd (141)", "r²SCAN lattice constants, Å": [4.272, 4.272, 8.582], "r²SCAN bulk modulus, GPa": 280, "supercell": "128 sites, at least 12.08 Å from their images", "formation energy, eV per atom": {"r²SCAN": -1.54, "PBEsol": -1.47, "RPBE": -1.24, "optB86b-vdW": -1.49}, "r²SCAN mean Bader charges, e": {"Ti": 1.83, "C": -1.9, "N": -1.76}}, "sites": {"on the Ti site": {"solution energy, eV": {"against pure Ti": {"r²SCAN": 4.79, "PBEsol": 5.25, "RPBE": 4.83, "optB86b-vdW": 4.95}}, "agreement": "r²SCAN, PBEsol, RPBE and optB86b-vdW put it from 4.79 to 5.25 eV, a spread of 10% of r²SCAN's value.", "in r²SCAN": {"guest's nearest atoms' distances, Å": {"N": [2.21, 2.25, 2.25], "C": [2.24, 2.24, 2.29]}, "guest's Bader charge, e": 0.8, "guest's Bader volume, Å³": 5.8, "guest's moment, μB": 0.0, "relaxation volume, Å³": 3.2, "those distances in the perfect crystal, Å": {"C": [2.12, 2.14, 2.14], "N": [2.14, 2.14, 2.17]}, "guest's distance from the site, Å": 0.06, "largest move of a host atom, Å": 0.11, "strain energy of the fixed cell, eV": 0.01, "atoms around the guest (x y z from it, Å)": "N 0.00 0.00 -2.21; C 0.00 -2.24 0.04; C 0.00 2.24 0.04; N -2.25 0.00 0.04; N 2.25 0.00 0.04; C 0.00 0.00 2.29; Ti 0.00 -2.14 -2.08; Ti 0.00 2.14 -2.08; Ti -2.11 0.00 -2.11; Ti 2.11 0.00 -2.11; Ti -2.12 -2.12 0.02; Ti 2.12 -2.12 0.02; Ti -2.12 2.12 0.02; Ti 2.12 2.12 0.02; Ti 0.00 -2.13 2.14; Ti 0.00 2.13 2.14; Ti -2.11 0.00 2.19; Ti 2.11 0.00 2.19"}}, "added, as an interstitial": {"solution energy, eV": {"r²SCAN": 9.72, "PBEsol": 9.99, "RPBE": 9.66, "optB86b-vdW": 9.72}, "agreement": "r²SCAN, PBEsol, RPBE and optB86b-vdW put it from 9.66 to 9.99 eV, a spread of 3% of r²SCAN's value.", "in r²SCAN": {"form": "The guest lies off the sites, 1.65 Å from the nearest.", "guest's nearest atoms' distances, Å": {"N": [1.95, 1.95], "Ti": [2.09, 2.09, 2.34, 2.34], "C": [2.16, 2.16]}, "guest's Bader charge, e": 0.72, "guest's Bader volume, Å³": 4.9, "guest's moment, μB": 0.0, "relaxation volume, Å³": 19.0, "atoms around the guest (x y z from it, Å)": "N 1.27 -0.77 1.26; N -1.27 -0.77 -1.26; Ti -1.39 -0.77 1.35; Ti 1.39 -0.77 -1.35; C -1.11 1.49 1.10; C 1.11 1.49 -1.10; Ti 1.17 1.66 1.16; Ti -1.17 1.66 -1.16; Ti 1.08 -2.78 1.06; Ti -1.08 -2.78 -1.06; C 1.08 -2.79 -1.09; C -1.08 -2.79 1.08; Ti 1.09 -0.67 3.26", "strain energy of the fixed cell, eV": 0.25}}}, "run_times": ["r²SCAN relaxation of the perfect supercell, in our DFT code (128 atoms): 63 s on 16 vCPUs (AMD EPYC).", "r²SCAN single points at the full cutoff, on the fine mesh with a search for lower electronic states, and on the coarse mesh, in our DFT code (128 atoms): 909 s on 16 vCPUs (AMD EPYC).", "single points in PBEsol, RPBE, optB86b-vdW, in our DFT code (128 atoms): 143 s on 8 vCPUs (AMD EPYC).", "relaxations of a reference crystal or molecule in each functional, in our DFT code, 10 runs (2 to 8 atoms): 5 to 119 s each on 8 vCPUs (AMD EPYC).", "a search for single sites' forms with the learned potential PET-OMat-S 1.0, which only proposes structures (128 atoms): 47 s on 4 vCPUs (Intel Xeon).", "r²SCAN relaxations of one site, in our DFT code (128 atoms): 84 s on 8 vCPUs (AMD EPYC 9755).", "r²SCAN single points at the full cutoff, on the fine mesh with a search for lower electronic states, and on the coarse mesh, in our DFT code, 4 runs (128 to 129 atoms): 39 to 46 s each on one H100.", "single points in PBEsol, RPBE, optB86b-vdW, in our DFT code, 2 runs (128 to 129 atoms): 12 to 27 s each on one H100.", "a search for forms and paths with the learned potential PET-OMat-S 1.0, which only proposes structures (129 atoms): 1,459 s on 8 vCPUs (AMD EPYC).", "a stretch of the search for the lowest path, which is many r²SCAN relaxations and elastic bands, in our DFT code (129 atoms): 103 s on one H100."]}